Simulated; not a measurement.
{"what": "One Ar atom of 25 eV hits β-Si₃N₄(0001) with 6.0 Si–H and 6.0 NH per nm², along the normal, as an ion from a plasma would", "aimed_at": "a point 0.1 Å from the highest Si atom", "series": "Other records change one of the energy, the projectile, the angle, the aim and the surface.", "method": "Born–Oppenheimer dynamics on r²SCAN forces from plane-wave PAW DFT in VASP, at a cutoff of 400 eV, with the PAW files Si_GW, N_GW_new, H_GW and Ar_GW, the Γ point, Gaussian smearing of 0.08 eV and no dipole correction. Our script moved the atoms by velocity Verlet, with a varying time step. The slab was relaxed in r²SCAN, to forces of 0.04 eV/Å, and starts at rest, with no thermal or zero-point motion. The Ar arrives as a neutral atom with 25 eV far from the surface, and stands for an ion that has been neutralised on its way in. The atoms at the slab's back are on weak springs, with friction and a mass of at least 16 daltons, so that they take up the shock as a deep solid would. Atoms over 4.9 Å to the side of the first contact have a weaker friction, which takes up what would have spread sideways, unless the projectile has touched them or they're off their sites. Spin-polarised states are tried as atoms come loose. They're also tried every 70 steps while a bond is broken. If a trial's state is lower, and the atom or group that gains the moment is loose, that gets the difference back as motion, having been pulled back by too high a state. Otherwise the difference is lost. Whatever comes clear of the slab is taken out of the cell, and its energy is corrected for the rest of its way by calculating it and the slab apart. The run ends 60 fs after the last atom had 1 eV or was on its way out, or at a limit of time or steps. It goes on for up to 510 fs after the hardest collision while a halogen, or a projectile heavier than He, is driven in and most of the energy is potential, since it may then rebound. If a bond has changed, an atom other than H is over 2 Å from its place, or the slab has gained or lost an atom, it's then relaxed with its back held, which is a sudden quench.", "surface": "The slab was cut from the bulk crystal, with five atomic planes. Its lowest layers are held at the bulk's places, and their cut bonds are capped with H. Its top was annealed with the learned potential PET-MAD-S 1.6, and r²SCAN+rVV10 then chose among several forms. The crystal's own narrow channels run straight through the slab, to its held back. The cell is Si₄₅N₆₀H₃₆, over 150 Å², and 8.2 Å thick. Here only 60 atoms count as its back, and the rest are free.", "known_errors": "This is one trajectory, and no yield or mean. The first collision changes smoothly with the aim and the energy, but what leaves and what damage stays can change wholly with a shift of a few tenths of an Å, as a real surface's vibrations would bring. The surface is undamaged, where one under a plasma is soon disordered. The electrons stay in their ground state, so an ion's neutralisation energy and any heating of the electrons are left out. Along the part of its path that lies no more than 1 Å outside the slab, Lindhard and Scharff's formula puts the projectile's loss to them at 0.5 eV (2% of its energy), which is only a rough guide for so slow an atom, and ignores the slab's gap, which should lessen it. The usual cells' sizes and frictions were tested with the learned potential NEP89 and a ZBL repulsion, on 780 impacts of Ar at 25 to 75 eV on 13 surfaces, against cells of about 800 to 1,500 atoms, which for the amorphous ones were wider but no deeper. The projectile's fate was the same in 97%, and the energy that it kept differed by a mean 0.4% of the impact's. Where either cell lost an atom off its top, both lost as many in about 70%. The counts of broken bonds differed by 28% of their mean. This sort of impact hasn't been checked against measurements.", "depths": "Depths count down from the host's top, which is the highest atom of its own elements in the slab at rest, outside any loose molecule, and are negative above that. Bonds are judged by distance.", "first_atoms_near_the_line_of_flight_in_r²SCAN": [{"atom": "H", "depth_Å": -1.01, "off_the_line_by_Å": 0.9, "bonded_to": "1 Si", "its_shortest_bond_Å": 1.48, "Bader_charge_e": -0.67}, {"atom": "Si", "depth_Å": 0.15, "off_the_line_by_Å": 0.1, "bonded_to": "3 N and 1 H", "its_shortest_bond_Å": 1.48, "Bader_charge_e": 2.98}, {"atom": "N", "depth_Å": 0.0, "off_the_line_by_Å": 1.66, "bonded_to": "3 Si", "its_shortest_bond_Å": 1.73, "Bader_charge_e": -2.32}, {"atom": "N", "depth_Å": 0.21, "off_the_line_by_Å": 1.8, "bonded_to": "2 Si and 1 H", "its_shortest_bond_Å": 1.02, "Bader_charge_e": -2.01}], "outcome_in_r²SCAN": "The Ar is reflected, and keeps 2.83 eV (11.3% of its energy). Nothing else leaves within 215 fs. No bond is left broken or new.", "the_trajectory_in_r²SCAN": {"fs": 215, "steps": 165, "the_projectile's_greatest_depth_Å": -0.99, "its_closest_approaches_Å": {"H": 1.87, "N": 2.07, "Si": 1.54}, "what_came_clear": [{"what": "Ar", "through": "the top", "clear_after_fs": 99, "kinetic_energy_far_away_eV": 2.83, "degrees_from_the_normal": 12, "turned_by_degrees": 168, "cost_of_the_rest_of_its_way_when_taken_out_eV": 0.04}], "greatest_kinetic_energy_of_one_of_the_slab's_atoms_eV": {"Si": {"in_the_trajectory": 7.58, "from_a_head-on_collision_of_two_free_atoms": 24.24}, "N": {"in_the_trajectory": 4.28, "from_a_head-on_collision_of_two_free_atoms": 19.22}, "H": {"in_the_trajectory": 0.77, "from_a_head-on_collision_of_two_free_atoms": 2.4}}, "where_the_energy_is_at_the_end_eV": {"the_motion_of_all_that_left": 2.83, "the_motion_of_all_that_stayed": 4.2, "potential_energy": 5.01, "taken_up_by_friction": 13.21, "lost_by_the_total's_error": -0.25}, "some_steps": {"columns": ["fs", "the projectile's depth, Å", "its kinetic energy, eV", "its nearest atom, Å", "the slab's kinetic energy, eV", "the potential energy, eV"], "rows": [[1.2, -3.83, 25.0, "H 2.96", 0.0, 0.0], [7.1, -3.18, 24.83, "H 2.38", 0.01, 0.16], [13.0, -2.54, 23.68, "H 1.97", 0.18, 1.12], [18.9, -1.93, 20.53, "H 2.05", 0.88, 3.56], [26.3, -1.27, 9.71, "Si 1.58", 2.5, 12.78], [28.4, -1.15, 5.15, "Si 1.54", 5.21, 14.63], [55.2, -1.33, 2.08, "H 1.97", 6.76, 15.36], [72.6, -1.93, 2.81, "H 2.50", 5.24, 14.15], [89.8, -2.56, 2.86, "H 3.09", 6.57, 11.18], [130.2, null, null, null, 7.85, 7.3], [210.8, null, null, null, 5.03, 4.39]]}}, "the_hardest_collision": {"about": "The step with the greatest force on the projectile, before anything had left. Its potential energy counts from the slab at rest and the projectile far away, and is a single point in each method on r²SCAN's structures.", "fs": 28.4, "depth_Å": -1.15, "nearest_atom": "Si", "distance_Å": 1.54, "r²SCAN_force_eV_per_Å": 38.9, "the_projectile's_kinetic_energy_eV": 5.15, "potential_energy_eV": {"r²SCAN": 14.63, "r²SCAN+rVV10": 14.47, "PBEsol": 13.95, "RPBE": 15.25}, "the_methods'_spread": "1.30 eV, which is 5% of the impact's energy"}, "starting_structure": {"about": "36 atoms at and beneath the first contact, relaxed in r²SCAN. All places are in Cartesian Å, with x and y from the aim, and z from the host's top. The line of flight crosses x = y = 0 at z = -0.15.", "cell": [[-6.579, 11.395, 0.0], [-13.158, 0.0, 0.0], [0.0, 0.0, 22.2]], "r²SCAN_gap_on_these_k-points_eV": 4.53, "atoms": ["H 0.35 -0.83 1.01", "H -1.45 2.93 1.01", "H 2.71 2.61 1.01", "H -3.87 -1.19 1.01", "H -2.26 0.45 0.64", "H 2.90 -0.30 0.64", "H 0.97 -3.05 0.64", "H 0.97 4.55 0.64", "N 0.54 1.57 0.00", "Si -0.09 -0.03 -0.15", "Si 2.24 1.82 -0.15", "Si -0.53 2.92 -0.15", "Si -0.53 -4.68 -0.15", "Si -4.34 -1.98 -0.15", "N -1.80 0.13 -0.21", "N 2.95 0.26 -0.21", "N 0.46 -3.29 -0.21", "N 0.46 4.31 -0.21", "N 2.73 -2.23 -1.47", "N -3.85 1.57 -1.47", "Si 1.01 -2.43 -1.59", "Si -2.82 0.17 -1.59", "Si 3.42 -0.64 -1.59", "Si -3.16 3.16 -1.59", "N 0.33 -0.84 -1.62", "N -1.44 2.95 -1.62", "N 2.73 2.59 -1.62", "N -3.85 -1.21 -1.62", "N 0.54 1.57 -3.05", "N -1.87 0.16 -3.05", "N 2.96 0.18 -3.05", "N 0.53 -3.24 -3.05", "Si -0.15 -0.02 -3.06", "Si 2.25 1.77 -3.06", "Si -0.50 2.95 -3.06", "N 0.31 -0.86 -4.51"]}, "run_times": ["r²SCAN relaxation in VASP (141 atoms): 393 s on 32 vCPUs (AMD EPYC).", "single points of a free atom or molecule in VASP, in several spin states (r²SCAN) (1 atoms): 32 s on 16 vCPUs (AMD EPYC).", "a leg of a r²SCAN trajectory in VASP (142 atoms): 7,227 s on 32 vCPUs (Intel Xeon).", "single points in VASP (r²SCAN, r²SCAN+rVV10, PBEsol, RPBE), 2 runs (141 to 142 atoms): 236 to 255 s each on 32 vCPUs (Intel Xeon).", "single points of a free atom or molecule in VASP, in several spin states (r²SCAN, r²SCAN+rVV10, PBEsol, RPBE) (1 atoms): 54 s on 16 vCPUs (AMD EPYC).", "r²SCAN single point in VASP, with Bader's charges by critic2 (141 atoms): 207 s on 32 vCPUs (Intel Xeon)."]}